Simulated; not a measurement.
{"series": "Pairs of Ge on a site of Ga with a defect on a site of Ga in β-Ga2O3, at the charge 0", "what_changes": "the partner", "about": "These values are gathered from the members' own records, and the series may have further members that aren't given here. A pair of members is compared in the methods that have both. The methods disagree on it if two put it in opposite orders, each by more than any stated margin, and it's otherwise too close to tell if one is within that margin. Signs are counted likewise. A percentage is null where the mean size is within the margin. Agreement between methods doesn't show that they're right.", "quantities": [{"quantity": "the relaxation volume, in Å³", "methods_and_checks": ["Plane-wave PAW DFT, from supercells' stresses, with each method on its own lattice. Against measurements, and as a share of their mean size, HSE06 missed the volumes of 12 dopants in Si, Ge, GaAs and diamond by 20% on average, the pressure shifts of 16 levels in Si, Ge, GaAs and InP by 19%, and the traceless dipoles of 6 defects in Si and diamond by 26%, with every clear sign right. Most of those levels' shifts are largely the band's own. No other host was checked, and so no oxide or nitride."], "members": [{"member": "Be on a site of Ga", "HSE06": -8.8, "DD-r²SCAN": -8.5, "r²SCAN": -8.6}, {"member": "Ca on a site of Ga", "HSE06": 11.4, "DD-r²SCAN": 11.2, "r²SCAN": 11.2, "HSEsol": 10.8}, {"member": "Fe on a site of Ga", "HSE06": 3.8, "DD-r²SCAN": 3.9, "r²SCAN": 3.7}, {"member": "Mg on a site of Ga", "HSE06": 1.8, "DD-r²SCAN": 1.7, "r²SCAN": 1.7, "HSEsol": 1.7}, {"member": "Zn on a site of Ga", "HSE06": 1.6, "DD-r²SCAN": 1.4, "r²SCAN": 1.4}, {"member": "a vacancy of Ga", "HSE06": -6.1, "DD-r²SCAN": -6.4, "r²SCAN": -6.5}], "agreement": {"margin": 0.7, "all methods": {"on_each_member's_sign": {"agree": 6, "disagree": 0}, "on_each_pair's_order": {"agree": 14, "disagree": 0, "too_close_to_tell": 1}}, "DD-r²SCAN against HSE06": {"on_each_member's_sign": {"agree": 6, "disagree": 0}, "on_each_pair's_order": {"agree": 14, "disagree": 0, "too_close_to_tell": 1}, "mean_difference": -0.0667, "mean_absolute_difference_as_percent_of_the_mean_size": 3.6, "mean_absolute_difference_in_changes_between_members_as_percent_of_their_mean_size": 3.1}, "r²SCAN against HSE06": {"on_each_member's_sign": {"agree": 6, "disagree": 0}, "on_each_pair's_order": {"agree": 14, "disagree": 0, "too_close_to_tell": 1}, "mean_difference": -0.133, "mean_absolute_difference_as_percent_of_the_mean_size": 3.6, "mean_absolute_difference_in_changes_between_members_as_percent_of_their_mean_size": 2.6}, "HSEsol against HSE06": {"on_each_member's_sign": {"agree": 2, "disagree": 0}, "on_each_pair's_order": {"agree": 1, "disagree": 0}, "mean_difference": -0.35, "mean_absolute_difference_as_percent_of_the_mean_size": 5.3, "mean_absolute_difference_in_changes_between_members_as_percent_of_their_mean_size": 5.2}}}]}